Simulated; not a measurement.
{"property": "local vibrational modes of a defect", "host": "β-Si₃N₄", "formula": "Si3N4", "defect": "C on a site of N", "symbol": "C_N", "charge": "0", "space_group_of_the_host": "P6_3/m", "series": ["Local modes of an atom on a site of N in β-Si₃N₄", "Local modes of C_N in β-Si₃N₄, by charge", "Local modes of C_N(0) across hosts"], "method": "Every value is calculated by DFT, and not measured, in the plane-wave PAW program VASP 6.6.1, and is in the meta-GGA r²SCAN unless it's under another method's name. The cell has 84 sites, on the lattice of r²SCAN in our DFT code, with one mean-value k-point, a cutoff of 500 eV and the PAW files C_GW_new, N_GW_new and Si. Each run began with a rough one in PBEsol. The form and spin that it starts from were the lowest at this charge in HSE06, in a search of many sites, shapes and spins in our DFT code, on an earlier build, in which this charge is stable for some Fermi levels. That leaves out states whose carrier spreads into the host's bands. Such a search misses a lower form in about 4% of cases. r²SCAN relaxed that start, and moved the light atom (C#1) by ±0.02 Å along three axes. The other force constants began as the perfect supercell's in r²SCAN, with guessed springs for new bonds. Those that a local mode needs were then calculated, by further moves along it, until at least 95% of it lay along calculated moves. That analysis is by our own code. To compare methods, the screened hybrid HSE06 and the GGAs PBEsol and RPBE were each set to relax the defect in that cell, and to move one light atom there along its stiffest axis. All keep that one lattice. Each method's own would change its values. There is no dispersion term, spin–orbit coupling, temperature or zero-point expansion of the lattice.", "lab_check": "For modes of heavier atoms, r²SCAN passed a check against 45 measured lines in semiconductors, with none in an oxide. It found no mode for one. Its harmonic values of the rest were 2.0% off on average and 9% at worst, and its changes between defects in one host were 8% off, with the right sign in 269 of the 270 that were over 3%. HSE06 was about 2% off, and PBEsol and RPBE 3 to 4% too low. Over both H and heavier atoms, 45 isotope shifts were 4.6% off. Most of the measured lines were read in abstracts, reviews and tables, and no mode in a gap of the host's bands was among them.", "known_error": "In 95 defects in oxides, nitrides and other crystals with wide gaps, a cell of about twice this size changed local modes by 0.5% on average and 2.6% at most, but for one that relaxed otherwise. A 2×2×2 k-mesh changed those of about 120 defects by 0.2% on average and 3% at most. Harder PAW files at 950 eV changed 115 defects' modes by 0.5% on average and 7% at most. Moving every atom changed three defects' by at most 0.2%. A mode near a band's edge can count as local in one cell and not in another, and one can be missed if it's weakly localised, above all in a gap, or if it lies mostly on a displaced neighbour. Under 1,000 cm⁻¹ HSE06's values, which come from its forces, are now and then rough. ", "definitions": "A local mode here lies outside the perfect crystal's phonon bands (over 1% above their top, or in a gap and 2.5% clear of them), and has at least 30% of its kinetic energy on the light atoms and their neighbours. The defect's other atoms may have modes of their own, which are given apart, and only where they were calculated and lie over 2% above the bands. The point group is that of the atoms within about 3 Å of the defect, to 0.05 Å. Modes that it makes degenerate are given as one, at their mean, since the cell's shape and its k-points can split them, and can lower the point group too. Wavenumbers are harmonic unless they're called anharmonic, and are for each element's commonest isotope. Whether a mode shows in infrared absorption or Raman scattering isn't calculated. A light atom's force constants and own wavenumbers are with every other atom held, along its three principal axes, and aren't lines of a spectrum. Its quartiles are those of the wavenumbers among which its kinetic energy along that axis is shared once all atoms move. Inside the host's bands these are rough, since they rest mostly on the perfect crystal's force constants, and are no sharp lines. A small v is a vacancy.", "structure_in_r²SCAN": {"shape": "One C lies on a 3-fold site of N, with 3 Si at 1.81 Å.", "point_group": "C3h", "atoms_Å": {"C#1": "0.000 0.000 0.000", "Si#2": "-0.202 -1.797 0.000", "Si#3": "-1.456 1.074 0.000", "Si#4": "1.657 0.724 0.000"}, "largest_force_left_eV/Å": 0.003}, "electrons_in_r²SCAN": {"net_spin_μB": 1, "moments_in_the_atoms'_spheres_μB": {"C#1": 0.42}, "least_gap_within_one_spin_at_the_k_point_eV": 2.43, "energies_of_other_net_spins_above_it_unrelaxed_eV": {"3 μB": 5.57}}, "top_of_the_host's_phonon_bands_in_r²SCAN": "1121 cm⁻¹, from the force constants of a perfect cell of 168 sites. Those lack the long-range field of the longest longitudinal optical waves, which may lie higher, or in a gap. Without that field a gap among the optical bands can also close, and a mode in it then isn't listed.", "local_modes": "In r²SCAN none was found about C#1, whose motion is shared among the host's own modes, or only weakly localised.", "light_atoms_in_r²SCAN": [{"atom": "C#1", "neighbours_Å": {"Si#4": 1.809, "Si#2": 1.809, "Si#3": 1.809}, "principal_axes": [{"axis": "0.15 -0.99 0.00", "force_constant_eV/Å²": 36.2, "own_wavenumber_cm⁻¹": 906, "quartiles_cm⁻¹": [940, 960, 1020]}, {"axis": "0.99 0.15 0.00", "force_constant_eV/Å²": 36.2, "own_wavenumber_cm⁻¹": 906, "quartiles_cm⁻¹": [940, 960, 1020]}, {"axis": "0.00 0.00 -1.00", "force_constant_eV/Å²": 8.34, "own_wavenumber_cm⁻¹": 435, "quartiles_cm⁻¹": [340, 450, 480]}]}], "own_wavenumber_of_C#1_along_its_stiffest_axis": {"by_method_cm⁻¹": {"r²SCAN": 906, "HSE06": 908, "PBEsol": 904, "RPBE": 908}, "methods'_range_as_%_of_their_mean": 0.5}, "bonds_by_method_Å": {"mean from C#1 to Si#4, Si#2 and Si#3": {"r²SCAN": 1.809, "HSE06": 1.811, "PBEsol": 1.804, "RPBE": 1.805}}, "host_crystal": {"primitive_cell_Å": ["0.0000 0.0000 -2.9061", "3.8027 -6.5865 0.0000", "-7.6055 0.0000 0.0000"], "supercell_matrices": {"84 sites": [[2, 1, 0], [2, -1, -1], [-2, 0, -1]]}}, "run_times": ["r²SCAN relaxation, force constants and local modes, in VASP, in the small cell (84 atoms): 783 s on 16 vCPUs (Intel Xeon).", "HSE06 relaxation and displacements, in VASP, in the small cell (84 atoms): 827 s on 32 vCPUs (AMD EPYC).", "PBEsol relaxation and displacements, in VASP, in the small cell (84 atoms): 192 s on 16 vCPUs (AMD EPYC).", "RPBE relaxation and displacements, in VASP, in the small cell (84 atoms): 314 s on 16 vCPUs (AMD EPYC).", "r²SCAN single point at another spin, in VASP, in the small cell (84 atoms): 84 s on 16 vCPUs (AMD EPYC)."]}